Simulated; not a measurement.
{"material": "Pbam PbZrO₃(001) on P-4m2 AlInP₂(100) [zincblende (110)]", "family": "junctions of semiconductors and insulators", "design": {"substrate": "AlInP2", "film": "PbZrO3", "fit": 1}, "method": "One abrupt interface between two stoichiometric slabs in vacuum, at 0 K, with the film strained to the substrate. Indices are on the axes of each space group's standard setting. Each crystal was relaxed beforehand in r²SCAN+rVV10 in VASP. The learned potential PET-MAD ranked its faces and endings, and with D3 chose the arrangement, and but for magnetic metals and some other magnets set the film's thinning and inner displacements and each slab's far face, which DFT holds as they are. r²SCAN+rVV10 in our DFT code (PAW, 480 eV, dipole correction) relaxed up to 6 Å on each side of the interface, and the same atoms of each slab alone, for up to three pairs of endings. The values are those of the pair with the highest work of separation less the cost of its two cuts, which is the potential's less what the bare slabs gain in DFT. Band edges are those of the unstrained bulk crystals in HSE06, plus any spin–orbit shift from r²SCAN in VASP, lined up by the atoms' potentials in each slab's middle, and followed to the interface along any field there.", "check_against_measurements": {"summary": "The valence offsets were compared with published measurements on 103 pairs, whatever face was measured, and the conduction offsets on 40, many of them derived from measured gaps. They were 0.91 and 0.93 eV off (root mean square). Half of the valence offsets were within 0.38 eV, but 19 missed by over 1 eV, and the worst by 3.9 eV. Sorted afterwards, those with a face that is said to be made neutral by a partly filled plane, or with a warning of a field, did no better than predicting no change, and those with a gap of over 6 eV were about 1.2 eV off. The work and the dipole are unchecked. About a fifth of the library was added after this comparison: most of its magnets, ordered alloys and semimetals, every crystal of over 24 atoms, and those with Pr, Nd or a noble gas.", "properties": {"valence offset": {"bar": "missed, with a mean error in a change of 0.92 eV, against a bar of 0.35 and 1.76 for predicting no change", "least_change_taken_as_resolved": "0.95 eV"}, "conduction offset": {"bar": "missed, with a mean error in a change of 0.70 eV, against a bar of 0.35 and 1.42 for predicting no change", "least_change_taken_as_resolved": "0.95 eV"}}}, "warnings": ["Under this face, AlInP₂'s ordered cell has planes with unlike shares of In and Al, where a random alloy's are alike. So its bare levels and the values belong to this ordering and ending, and needn't be the alloy's.", "AlInP₂ is a small ordered cell, which stands for a crystal whose mixed atoms are usually disordered. Its gap and band edges may differ from a random one's by a few tenths of an eV.", "Only those faces of PbZrO₃ that have small cells were tried, so it may have one of lower energy.", "Nothing tests how far the two crystals would react in time, or whether this interface could be grown. Other faces, endings or oxygen contents can give very different values."], "caution": "Some of these results are doubtful; see the notes after them.", "substrate": {"formula": "AlInP2", "space_group": "P-4m2", "lattice_lengths_A": [4.0, 4.0, 5.688], "face": "(100)", "cells_in_the_ending": 1, "outer_planes_before_relaxing": "AlP, InP at 2.0 Å", "on_the_relaxed_bare_face": "each element's outermost atom lies at a depth of 0.0 Å for P, 0.7 Å for Al and 2.1 Å for In", "hse06_gap_eV": 2.19, "r2scan_rvv10_gap_without_spin_orbit_coupling_eV": 1.84, "spin_orbit_coupling_included": true, "bare_ionisation_energy_eV": 5.96, "bare_electron_affinity_eV": 3.77}, "film": {"formula": "PbZrO3", "space_group": "Pbam", "lattice_lengths_A": [5.88, 11.804, 8.193], "face": "(001)", "cells_in_the_ending": 1, "outer_planes_before_relaxing": "Zr₄O₄, O₄ at 0.5 Å, Pb₄O₄ at 2.3 Å", "on_the_relaxed_bare_face": "each element's outermost atom lies at a depth of 0.0 Å for O, 0.4 Å for Zr and 2.2 Å for Pb", "note": "The lattice lengths are the unstrained crystal's, and the bare levels the strained film's.", "hse06_gap_eV": 3.53, "r2scan_rvv10_gap_without_spin_orbit_coupling_eV": 3.12, "spin_orbit_coupling_included": true, "bare_ionisation_energy_eV": 5.83, "bare_electron_affinity_eV": 2.29}, "fit": "1 cell of PbZrO₃(001) on 3 of AlInP₂(100), with [100] along [001], in 68.2 Å² and 180 atoms; the film is strained by +1.7% and −3.3% in the plane and +0.6% along its normal", "values": {"valence_offset_eV": -2.21, "conduction_offset_eV": -0.86, "work_of_separation_J_per_m2": 1.29, "shortest_distance_across_A": 1.75, "interface_dipole_eV": -2.34, "alignment": "staggered (type II), with the lower conduction edge in PbZrO₃ and the higher valence edge in AlInP₂"}, "standard_errors": {}, "definitions": {"valence_offset_eV": "The film's valence edge less the substrate's.", "conduction_offset_eV": "The film's conduction edge less the substrate's.", "work_of_separation_J_per_m2": "The energy to part the interface into two relaxed slabs, with the film still strained.", "shortest_distance_across_A": "The shortest distance between an atom of the substrate and one of the film.", "interface_dipole_eV": "How far joining raises the film's levels against the substrate's, from where a common vacuum level puts them."}, "search": ["the learned potential PET-MAD, with D3's dispersion, relaxed 48 placings of 6 pairs of endings, and has a work of separation of 1.30 J/m² for this one", "AlInP₂ ends, before relaxing and in one cell of its face, in AlP, InP at 2.0 Å", "PbZrO₃ ends, before relaxing and in one cell of its face, in Zr₄O₄, O₄ at 0.5 Å, Pb₄O₄ at 2.3 Å", "AlInP₂'s indices are on its ordered cell's axes, and its (100) is the (110) face of its parent zincblende"], "other_endings": ["in the same DFT with PbZrO₃ ending in O₄, Zr₄O₄ at 0.5 Å, Pb₄O₄ at 2.4 Å, which ranks 0.05 J/m² behind: valence offset −2.23 eV, conduction offset −0.89 eV, dipole −2.31 eV and work of separation 1.27 J/m², with a bare ionisation energy of 5.88 eV for PbZrO₃ and O–Al nearest across (its joined cell's furthest atom, of O, moved 1.11 Å; less sure, for the start of a reaction or of mixing)", "in the same DFT with AlInP₂ ending in InP, AlP at 2.0 Å, which ranks 0.44 J/m² behind: valence offset −1.60 eV, conduction offset −0.25 eV, dipole −1.55 eV and work of separation 0.85 J/m², with a bare ionisation energy of 5.78 eV for AlInP₂ and O–In nearest across (its joined cell's furthest atom, of O, moved 0.75 Å)"], "bonding": "shortest distance across 1.75 Å (O–Al, the film's atom first); contacts within 1.17 times their covalent radii and 0.7 Å of both atoms' shortest: O–Al 4.4 per nm² at 1.75–1.84 Å, Zr–P 4.4 per nm² at 2.62–2.91 Å", "structure": {"cell_A": [[0.0, 5.688, 0.0], [-11.999, 0.0, 0.0], [0.0, 0.0, 57.6]], "symbols": "In P Al P In P Al P In P Al P In P Al P In P Al P In P Al P In P Al P In P Al P In P Al P In P Al P In P Al P In P Al P In P Al P In P Al P In P Al P Pb Pb Pb Pb O O O O O O O O Zr Zr Zr Zr O O O O Pb Pb Pb Pb O O O O O O O O Zr Zr Zr Zr O O O O Pb Pb Pb Pb O O O O O O O O Zr Zr Zr Zr O O O O Pb Pb Pb Pb O O O O O O O O Zr Zr Zr Zr O O O O Pb Pb Pb Pb O O O O O O O O Zr Zr Zr Zr O O O O Pb Pb Pb Pb O O O O O O O O Zr Zr Zr Zr O O O O", "substrate_atoms": 60, "positions_from_the_learned_potential_A": [[-8.01, 5.27, 7.77], [-6.0, 3.94, 7.18], [-6.0, 2.82, 9.27], [-8.0, 1.53, 9.32], [-8.0, 5.67, 11.36], [-6.0, 4.11, 11.32], [-6.0, 2.84, 13.33], [-8.0, 1.55, 13.33], [-8.0, 0.0, 15.33], [-6.0, 4.14, 15.33], [-6.0, 2.84, 17.33], [-8.0, 1.55, 17.33], [-8.0, 0.0, 19.33], [-6.0, 4.14, 19.33], [-6.04, 2.85, 21.33], [-8.0, 1.52, 21.37], [-7.96, 0.06, 23.5], [-5.99, 4.14, 23.31], [-5.69, 2.79, 25.24], [-7.98, 1.66, 25.5], [-4.01, 5.27, 7.77], [-2.0, 3.94, 7.18], [-2.0, 2.82, 9.27], [-4.0, 1.53, 9.32], [-4.0, 5.67, 11.36], [-2.0, 4.11, 11.32], [-2.0, 2.84, 13.33], [-4.0, 1.55, 13.33], [-4.0, 0.0, 15.33], [-2.0, 4.14, 15.33], [-2.0, 2.84, 17.33], [-4.0, 1.55, 17.33], [-4.0, 0.0, 19.33], [-2.0, 4.14, 19.33], [-1.97, 2.81, 21.31], [-4.02, 1.6, 21.26], [-4.01, 5.69, 23.18], [-2.06, 4.13, 23.26], [-2.19, 2.78, 25.2], [-3.95, 1.21, 25.31], [-0.01, 5.27, 7.77], [-10.0, 3.94, 7.18], [-10.0, 2.82, 9.27], [-0.0, 1.53, 9.32], [-12.0, 5.67, 11.36], [-10.0, 4.11, 11.32], [-10.0, 2.84, 13.33], [0.0, 1.55, 13.33], [0.0, 0.0, 15.33], [-10.0, 4.14, 15.33], [-10.0, 2.84, 17.33], [0.0, 1.55, 17.33], [0.0, 0.0, 19.33], [-10.0, 4.14, 19.33], [-9.99, 2.85, 21.35], [-11.98, 1.52, 21.34], [-0.03, 5.63, 23.37], [-9.96, 4.2, 23.3], [-10.1, 2.89, 25.28], [-0.1, 1.63, 25.21], [-6.91, 4.75, 50.42], [-9.58, 2.42, 50.41], [-3.57, 1.91, 50.4], [-0.91, 5.26, 50.41], [-9.21, 4.62, 50.28], [-7.28, 2.55, 50.28], [-1.28, 1.78, 50.28], [-3.21, 5.4, 50.28], [-5.53, 3.95, 48.61], [-10.95, 3.21, 48.6], [-11.54, 0.36, 48.59], [-4.96, 1.11, 48.6], [-3.77, 5.0, 48.31], [-0.72, 2.17, 48.31], [-9.77, 5.01, 48.31], [-6.72, 2.16, 48.31], [-2.24, 3.59, 48.26], [-8.26, 0.75, 48.26], [-8.24, 3.59, 47.74], [-2.25, 0.75, 47.74], [-6.81, 4.77, 46.22], [-9.68, 2.39, 46.24], [-3.68, 1.94, 46.22], [-0.8, 5.24, 46.23], [-10.14, 4.89, 46.24], [-6.35, 2.28, 46.24], [-0.36, 2.05, 46.24], [-4.13, 5.11, 46.24], [-8.25, 3.58, 44.6], [-2.25, 0.74, 44.6], [-2.25, 3.58, 44.36], [-8.24, 0.74, 44.38], [-0.74, 2.2, 44.19], [-3.75, 4.97, 44.19], [-6.75, 2.12, 44.18], [-9.74, 5.05, 44.19], [-11.09, 3.39, 43.9], [-5.41, 3.79, 43.9], [-5.09, 0.94, 43.91], [-11.4, 0.54, 43.91], [-6.68, 4.8, 42.12], [-9.8, 2.37, 42.12], [-3.76, 1.97, 42.12], [-0.72, 5.2, 42.12], [-9.37, 4.74, 42.12], [-7.13, 2.44, 42.12], [-1.12, 1.87, 42.12], [-3.37, 5.29, 42.12], [-5.4, 3.78, 40.34], [-11.09, 3.38, 40.34], [-11.41, 0.53, 40.33], [-5.09, 0.94, 40.33], [-3.75, 4.97, 40.06], [-0.74, 2.2, 40.06], [-9.74, 5.05, 40.06], [-6.75, 2.12, 40.06], [-2.24, 3.59, 39.88], [-8.25, 0.74, 39.86], [-8.24, 3.59, 39.64], [-2.25, 0.75, 39.64], [-6.78, 4.76, 38.0], [-9.71, 2.41, 38.0], [-3.68, 1.94, 38.0], [-0.8, 5.24, 38.0], [-10.14, 4.86, 38.0], [-6.35, 2.31, 38.0], [-0.37, 2.05, 38.0], [-4.12, 5.11, 38.0], [-8.25, 3.58, 36.36], [-2.25, 0.74, 36.36], [-2.25, 3.58, 36.12], [-8.24, 0.74, 36.14], [-0.74, 2.2, 35.95], [-3.75, 4.97, 35.95], [-6.75, 2.12, 35.94], [-9.74, 5.05, 35.95], [-11.09, 3.39, 35.66], [-5.41, 3.79, 35.66], [-5.09, 0.94, 35.67], [-11.4, 0.54, 35.67], [-6.68, 4.8, 33.88], [-9.8, 2.37, 33.88], [-3.76, 1.97, 33.88], [-0.72, 5.2, 33.88], [-9.37, 4.74, 33.88], [-7.13, 2.44, 33.88], [-1.12, 1.87, 33.88], [-3.37, 5.29, 33.88], [-5.32, 3.75, 32.21], [-11.14, 3.41, 32.14], [-11.39, 0.56, 31.95], [-5.05, 0.94, 31.92], [-3.71, 4.97, 31.81], [-0.78, 2.17, 31.81], [-9.73, 5.02, 31.85], [-6.75, 2.17, 31.85], [-2.25, 3.57, 31.81], [-8.25, 0.77, 31.63], [-8.22, 3.6, 31.47], [-2.21, 0.69, 31.41], [-6.74, 4.95, 29.86], [-9.77, 2.32, 29.87], [-3.85, 2.08, 29.8], [-0.77, 4.99, 29.86], [-10.21, 4.7, 29.79], [-6.17, 2.5, 29.85], [-0.65, 2.56, 29.67], [-3.85, 4.55, 29.59], [-8.07, 3.74, 28.32], [-2.2, 0.51, 28.01], [-2.22, 3.42, 26.92], [-8.18, 0.84, 28.62], [-0.86, 1.9, 27.72], [-3.9, 5.02, 27.57], [-6.83, 2.15, 27.9], [-9.63, 5.22, 27.91], [-10.39, 3.9, 26.68], [-5.38, 3.57, 26.88], [-5.3, 0.68, 28.05], [-11.12, 0.9, 28.08]], "relaxed_positions_A": [[-8.01, 5.27, 7.77], [-6.0, 3.94, 7.18], [-6.0, 2.82, 9.27], [-8.0, 1.53, 9.32], [-8.0, 5.67, 11.36], [-6.0, 4.11, 11.32], [-6.0, 2.84, 13.33], [-8.0, 1.55, 13.33], [-8.0, 0.0, 15.33], [-6.0, 4.14, 15.33], [-6.0, 2.84, 17.33], [-8.0, 1.55, 17.33], [-8.0, 0.0, 19.33], [-6.0, 4.14, 19.33], [-6.04, 2.85, 21.33], [-8.0, 1.52, 21.38], [-7.97, 0.06, 23.49], [-6.0, 4.13, 23.33], [-5.71, 2.8, 25.25], [-8.0, 1.63, 25.53], [-4.01, 5.27, 7.77], [-2.0, 3.94, 7.18], [-2.0, 2.82, 9.27], [-4.0, 1.53, 9.32], [-4.0, 5.67, 11.36], [-2.0, 4.11, 11.32], [-2.0, 2.84, 13.33], [-4.0, 1.55, 13.33], [-4.0, 0.0, 15.33], [-2.0, 4.14, 15.33], [-2.0, 2.84, 17.33], [-4.0, 1.55, 17.33], [-4.0, 0.0, 19.33], [-2.0, 4.14, 19.33], [-1.98, 2.82, 21.31], [-4.02, 1.59, 21.28], [-4.01, 5.68, 23.2], [-2.05, 4.12, 23.28], [-2.18, 2.79, 25.22], [-3.95, 1.21, 25.36], [-0.01, 5.27, 7.77], [-10.0, 3.94, 7.18], [-10.0, 2.82, 9.27], [-0.0, 1.53, 9.32], [-12.0, 5.67, 11.36], [-10.0, 4.11, 11.32], [-10.0, 2.84, 13.33], [0.0, 1.55, 13.33], [0.0, 0.0, 15.33], [-10.0, 4.14, 15.33], [-10.0, 2.84, 17.33], [0.0, 1.55, 17.33], [0.0, 0.0, 19.33], [-10.0, 4.14, 19.33], [-9.99, 2.85, 21.35], [-11.98, 1.53, 21.35], [-0.04, 5.64, 23.35], [-9.97, 4.19, 23.33], [-10.11, 2.89, 25.32], [-0.1, 1.6, 25.24], [-6.9, 4.76, 50.43], [-9.57, 2.43, 50.42], [-3.56, 1.93, 50.41], [-0.9, 5.27, 50.42], [-9.2, 4.63, 50.29], [-7.27, 2.56, 50.29], [-1.26, 1.79, 50.29], [-3.19, 5.41, 50.29], [-5.52, 3.96, 48.62], [-10.94, 3.22, 48.61], [-11.53, 0.38, 48.6], [-4.95, 1.12, 48.61], [-3.76, 5.02, 48.32], [-0.71, 2.18, 48.32], [-9.76, 5.03, 48.32], [-6.71, 2.17, 48.32], [-2.23, 3.6, 48.28], [-8.25, 0.77, 48.27], [-8.23, 3.61, 47.75], [-2.24, 0.76, 47.76], [-6.79, 4.79, 46.24], [-9.67, 2.41, 46.25], [-3.67, 1.95, 46.23], [-0.79, 5.25, 46.24], [-10.13, 4.9, 46.25], [-6.34, 2.3, 46.25], [-0.35, 2.06, 46.25], [-4.12, 5.13, 46.25], [-8.24, 3.6, 44.61], [-2.24, 0.75, 44.61], [-2.24, 3.6, 44.37], [-8.23, 0.75, 44.39], [-0.73, 2.21, 44.2], [-3.74, 4.98, 44.2], [-6.74, 2.13, 44.2], [-9.73, 5.06, 44.2], [-11.08, 3.4, 43.91], [-5.39, 3.8, 43.91], [-5.08, 0.96, 43.92], [-11.39, 0.55, 43.92], [-6.67, 4.82, 42.13], [-9.79, 2.38, 42.13], [-3.75, 1.98, 42.13], [-0.71, 5.21, 42.13], [-9.36, 4.75, 42.13], [-7.12, 2.45, 42.13], [-1.11, 1.89, 42.13], [-3.36, 5.31, 42.13], [-5.39, 3.79, 40.35], [-11.07, 3.4, 40.35], [-11.4, 0.55, 40.34], [-5.08, 0.95, 40.34], [-3.74, 4.98, 40.07], [-0.73, 2.21, 40.07], [-9.73, 5.07, 40.07], [-6.74, 2.13, 40.07], [-2.23, 3.6, 39.89], [-8.24, 0.76, 39.87], [-8.23, 3.6, 39.65], [-2.24, 0.76, 39.65], [-6.76, 4.78, 38.01], [-9.69, 2.42, 38.01], [-3.67, 1.95, 38.01], [-0.79, 5.25, 38.01], [-10.13, 4.88, 38.01], [-6.34, 2.32, 38.01], [-0.36, 2.07, 38.01], [-4.11, 5.13, 38.01], [-8.24, 3.6, 36.37], [-2.24, 0.75, 36.37], [-2.24, 3.6, 36.13], [-8.23, 0.75, 36.15], [-0.73, 2.21, 35.96], [-3.74, 4.98, 35.96], [-6.74, 2.13, 35.96], [-9.73, 5.06, 35.96], [-11.08, 3.4, 35.67], [-5.39, 3.8, 35.67], [-5.08, 0.96, 35.68], [-11.39, 0.55, 35.68], [-6.67, 4.82, 33.89], [-9.79, 2.38, 33.89], [-3.75, 1.98, 33.89], [-0.71, 5.21, 33.89], [-9.36, 4.75, 33.89], [-7.12, 2.45, 33.89], [-1.11, 1.89, 33.89], [-3.36, 5.31, 33.89], [-5.32, 3.78, 32.23], [-11.12, 3.41, 32.16], [-11.4, 0.57, 31.97], [-5.03, 0.96, 31.95], [-3.7, 4.98, 31.8], [-0.77, 2.19, 31.81], [-9.72, 5.04, 31.85], [-6.73, 2.18, 31.85], [-2.24, 3.59, 31.86], [-8.25, 0.79, 31.66], [-8.21, 3.62, 31.5], [-2.21, 0.72, 31.43], [-6.72, 4.96, 29.87], [-9.76, 2.34, 29.86], [-3.83, 2.06, 29.79], [-0.73, 5.03, 29.86], [-10.18, 4.74, 29.81], [-6.17, 2.51, 29.87], [-0.64, 2.59, 29.69], [-3.83, 4.57, 29.61], [-8.07, 3.74, 28.34], [-2.19, 0.54, 28.05], [-2.24, 3.45, 26.94], [-8.17, 0.86, 28.67], [-0.85, 1.92, 27.73], [-3.88, 5.01, 27.57], [-6.82, 2.16, 27.92], [-9.6, 5.24, 27.9], [-10.4, 3.88, 26.74], [-5.38, 3.57, 26.89], [-5.29, 0.68, 28.09], [-11.13, 0.89, 28.14]], "largest_force_eV_per_A": 0.008}, "notes_on_the_results": {"warnings": ["The crystals have begun to react or mix, and the values include that. These atoms have lost at least half of their shortest bonds to their own crystal, and are bonded to the other: 1 O of PbZrO₃ (from Zr to Al)."]}, "run_times": ["structure search with the learned potential PET-MAD and D3 (180 atoms): 547 s on 16 vCPUs (AMD EPYC).", "r²SCAN+rVV10 potentials and edges of a bulk crystal in our DFT code, 2 runs (4 to 40 atoms): 5 to 16 s each on 16 vCPUs (AMD EPYC, Intel Xeon).", "HSE06 band edges of a bulk crystal in our DFT code (4 atoms): 7 s on 16 vCPUs (AMD EPYC).", "HSE06 band edges of a bulk crystal in our DFT code (40 atoms): 50 s on 60 vCPUs (AMD EPYC).", "r²SCAN+rVV10 relaxation of a slab in our DFT code, 7 runs (60 to 180 atoms): 61 to 1,279 s each on 16 vCPUs (AMD EPYC).", "r²SCAN+rVV10 single point of a slab in our DFT code, 7 runs (60 to 180 atoms): 22 to 241 s each on 16 vCPUs (AMD EPYC)."]}